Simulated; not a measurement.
{"material": "Cmcm ZrGe₂(010) on Aem2 Bi₂TeO₅(100)", "family": "metals on semiconductors and insulators", "design": {"substrate": "Bi2TeO5", "film": "ZrGe2", "fit": 1}, "method": "One abrupt interface between two stoichiometric slabs in vacuum, at 0 K, with the film strained to the substrate. Indices are on the axes of each space group's standard setting. Each crystal was relaxed beforehand in r²SCAN+rVV10 in VASP. The learned potential PET-MAD ranked its faces and endings, and with D3 chose the arrangement, and but for magnetic metals and some other magnets set the film's thinning and inner displacements and each slab's far face, which DFT holds as they are. r²SCAN+rVV10 in our DFT code (PAW, 480 eV, dipole correction) relaxed up to 6 Å on each side of the interface, and the same atoms of each slab alone, for up to three pairs of endings. The values are those of the pair with the highest work of separation less the cost of its two cuts, which is the potential's less what the bare slabs gain in DFT. Band edges are those of the unstrained bulk crystals in HSE06, plus any spin–orbit shift from r²SCAN in VASP, lined up by the atoms' potentials in each slab's middle, and followed to the interface along any field there.", "check_against_measurements": {"summary": "The barriers were compared with published measurements on 249 pairs, whatever face was measured and with a pair's two barriers related by its measured gap, and were 0.45 eV off for electrons and 0.53 for holes (root mean square), with the largest misses on wide gaps. Their differences between two substrates under one metal beat predicting none, though for electrons only narrowly without the gaps of over 5 eV, but those between two metals on one substrate didn't: they were 0.44 eV off against 0.38, though 70% of those measured at 0.2 eV or more had the right sign. The works were compared with those of 62 pairs, mostly from liquid drops on ceramics or glass and then raised by 28% (the median by which the solid metals' calculated surface energies exceed their liquids' measured surface tensions), and were 0.76 J/m² too high on average, most of all on nitrides, SiC and diamond, and their differences were worse than predicting none (1.04 against 0.54 J/m²). The dipole is unchecked. Where two metals' barriers were calculated to differ by 0.65 eV or more, the measured difference was typically a third of that, so a ranking of metals is the calculation's, and may not hold in real contacts. The 25 electron barriers that were calculated at 0.6 eV or less, with 1.5 eV or more for holes, were 0.5 eV too low on average. About a fifth of the library was added after this comparison: most of its magnets, ordered alloys and semimetals, every crystal of over 24 atoms, and those with Pr, Nd or a noble gas. Eleven electron barriers with those metals, seven of them Cr's, were then 0.77 eV off, or 0.43 without Cr on BN, which was 2.2 eV too low. Three more were stopped unfinished.", "properties": {"electron barrier": {"bar": "missed, with an error in a change of substrate of 0.63 eV, against a bar of 0.40 and 1.31 for predicting no change", "least_change_taken_as_resolved": "0.65 eV"}, "hole barrier": {"bar": "missed, with an error in a change of substrate of 0.80 eV, against a bar of 0.40 and 1.71 for predicting no change", "least_change_taken_as_resolved": "0.8 eV"}}, "failed": {"a barrier's change between two metals on one substrate": "an error of 0.44 eV, against a bar of 0.40 and 0.38 for predicting no change", "work of separation": "an error in a change of 1.04 J/m², against a bar of 0.45 and 0.54 for predicting no change"}}, "known_limit": "Against measurements of liquid metals on crystals with a gap, this method's works of separation did worse than predicting no change. They are those of ideal, clean faces, and can be many times the measured ones, above all on diamond, SiC and nitrides. Our DFT code often warns that a k-mesh, which is shifted off Γ, lacks the crystal's symmetry. For 107 bulk crystals with that warning, the HSE06 gaps were within 0.1 eV of VASP's. Its effect on the slabs is untested.", "warnings": ["Only those faces of Bi₂TeO₅ that have small cells were tried, so it may have one of lower energy.", "Nothing tests how far the two crystals would react in time, or whether this interface could be grown. Other faces, endings or oxygen contents can give very different values."], "caution": "Some of these results are doubtful; see the notes after them.", "substrate": {"formula": "Bi2TeO5", "space_group": "Aem2", "lattice_lengths_A": [11.521, 16.439, 5.494], "face": "(100)", "cells_in_the_ending": 1, "outer_planes_before_relaxing": "O₂, BiTe₂ at 0.7 Å, O₂ at 1.6 Å, O₂ at 2.3 Å", "on_the_relaxed_bare_face": "each element's outermost atom lies at a depth of 0.0 Å for O, 0.6 Å for Bi and 0.7 Å for Te", "hse06_gap_eV": 3.09, "r2scan_rvv10_gap_without_spin_orbit_coupling_eV": 2.47, "spin_orbit_coupling_included": true, "bare_ionisation_energy_eV": 6.16, "bare_electron_affinity_eV": 3.07}, "film": {"formula": "ZrGe2", "space_group": "Cmcm", "lattice_lengths_A": [3.81, 15.131, 3.762], "face": "(010)", "cells_in_the_ending": 1, "outer_planes_before_relaxing": "Zr, Ge at 0.7 Å, Ge at 2.5 Å", "on_the_relaxed_bare_face": "each element's outermost atom lies at a depth of 0.0 Å for Ge and 0.3 Å for Zr", "note": "The lattice lengths are the unstrained crystal's, and the bare levels the strained film's.", "bare_work_function_eV": 3.74}, "fit": "3 cells of ZrGe₂(010) on 1 of Bi₂TeO₅(100), with [101] along [001], in 45.2 Å² and 100 atoms; the film is strained by +3.1% and +1.8% in the plane and −1.7% along its normal", "values": {"electron_barrier_eV": 0.24, "hole_barrier_eV": 2.84, "work_of_separation_J_per_m2": 1.22, "shortest_distance_across_A": 2.05, "interface_dipole_eV": 0.42}, "standard_errors": {}, "definitions": {"electron_barrier_eV": "The substrate's conduction edge less the Fermi level.", "hole_barrier_eV": "The Fermi level less the substrate's valence edge.", "work_of_separation_J_per_m2": "The energy to part the interface into two relaxed slabs, with the film still strained.", "shortest_distance_across_A": "The shortest distance between an atom of the substrate and one of the film.", "interface_dipole_eV": "How far joining raises the film's levels against the substrate's, from where a common vacuum level puts them."}, "search": ["the learned potential PET-MAD, with D3's dispersion, relaxed 30 placings of 3 pairs of endings, and has a work of separation of 1.24 J/m² for this one", "Bi₂TeO₅ ends, before relaxing and in one cell of its face, in O₂, BiTe₂ at 0.7 Å, O₂ at 1.6 Å, O₂ at 2.3 Å", "ZrGe₂ ends, before relaxing and in one cell of its face, in Zr, Ge at 0.7 Å, Ge at 2.5 Å"], "other_endings": ["in the same DFT with ZrGe₂ ending in Ge, Zr at 0.7 Å, Ge₂ at 2.9 Å, which ranks 0.51 J/m² behind: electron barrier 0.31 eV, hole barrier 2.77 eV, dipole +0.86 eV and work of separation 0.68 J/m², with a bare work function of 4.24 eV for ZrGe₂ and Ge–O nearest across (its joined cell's furthest atom, of O, moved 0.46 Å)", "in the same DFT with ZrGe₂ ending in Ge₂, Zr at 2.2 Å, Ge at 2.9 Å, which ranks 0.56 J/m² behind: electron barrier 0.52 eV, hole barrier 2.57 eV, dipole +1.59 eV and work of separation 0.69 J/m², with a bare work function of 5.18 eV for ZrGe₂ and Ge–O nearest across (its joined cell's furthest atom, of O, moved 0.39 Å)"], "bonding": "shortest distance across 2.05 Å (Zr–O, the film's atom first); contacts within 1.17 times their covalent radii and 0.7 Å of both atoms' shortest: Zr–O 4.4 per nm² at 2.05–2.15 Å, Zr–Te 2.2 per nm² at 2.96 Å", "structure": {"cell_A": [[5.494, 0.0, 0.0], [2.747, 8.22, 0.0], [0.0, 0.0, 50.4]], "symbols": "O O Bi Te Te O O O O O Bi Bi Bi O O O O O O Bi Bi Bi O O O O O Te Te Bi O O O O Bi Te Te O O O O O Bi Bi Bi O O O O O O Bi Bi Bi O O O O O Te Te Bi O O Ge Ge Zr Ge Ge Zr Ge Ge Zr Ge Ge Zr Ge Ge Zr Ge Ge Zr Ge Ge Zr Ge Ge Zr Ge Ge Zr Ge Ge Zr Ge Ge Zr Ge Ge Zr", "substrate_atoms": 64, "positions_from_the_learned_potential_A": [[7.11, 5.81, 7.09], [1.6, 2.39, 7.09], [5.74, 4.11, 7.67], [2.98, 6.9, 7.78], [2.97, 1.32, 7.78], [4.08, 5.64, 8.63], [4.06, 2.6, 8.63], [7.61, 7.55, 9.31], [2.12, 0.67, 9.32], [6.39, 4.1, 9.61], [2.83, 4.11, 10.65], [5.72, 6.83, 10.77], [5.72, 1.39, 10.77], [7.27, 5.58, 11.82], [1.77, 2.64, 11.82], [4.1, 0.0, 12.03], [1.35, 0.0, 12.03], [4.52, 2.64, 12.24], [4.52, 5.58, 12.24], [2.98, 1.4, 13.3], [2.98, 6.82, 13.3], [5.57, 4.11, 13.42], [3.63, 4.11, 14.44], [4.87, 0.73, 14.77], [4.87, 7.49, 14.77], [1.32, 2.61, 15.45], [6.82, 5.61, 15.45], [5.77, 1.31, 16.29], [5.77, 6.91, 16.29], [2.9, 4.11, 16.37], [4.43, 2.39, 17.04], [4.43, 5.83, 17.04], [7.17, 5.83, 18.55], [1.68, 2.39, 18.55], [5.65, 4.11, 19.22], [3.03, 6.91, 19.3], [3.03, 1.31, 19.3], [4.07, 5.61, 20.14], [4.07, 2.61, 20.14], [7.62, 7.49, 20.82], [2.13, 0.73, 20.82], [6.38, 4.11, 21.15], [2.83, 4.11, 22.17], [5.73, 6.82, 22.29], [5.73, 1.4, 22.29], [7.27, 5.58, 23.35], [1.77, 2.64, 23.35], [4.1, 0.0, 23.56], [1.35, 0.0, 23.56], [4.49, 2.6, 23.74], [4.5, 5.57, 23.84], [2.96, 1.5, 24.81], [2.87, 6.87, 24.76], [5.44, 4.08, 25.02], [3.44, 3.66, 25.85], [4.83, 0.7, 26.61], [4.1, 6.16, 27.05], [1.19, 2.66, 27.28], [6.78, 5.8, 26.54], [5.63, 1.36, 28.18], [5.69, 6.79, 27.8], [2.72, 4.28, 27.73], [4.18, 2.58, 28.74], [6.02, 5.27, 28.94], [5.13, 6.89, 43.3], [2.38, 1.42, 43.31], [3.75, 0.04, 41.04], [1.0, 0.04, 40.64], [2.38, 1.42, 38.77], [5.12, 6.9, 38.08], [6.5, 5.53, 35.91], [3.75, 0.05, 35.91], [2.37, 1.42, 33.77], [5.11, 6.94, 33.01], [3.73, 0.0, 31.04], [6.44, 5.5, 30.92], [5.13, 1.41, 43.3], [5.13, 4.16, 43.31], [1.0, 2.78, 41.04], [3.75, 2.78, 40.64], [5.12, 4.16, 38.77], [5.12, 1.42, 38.08], [1.01, 0.05, 35.91], [1.01, 2.79, 35.91], [5.13, 4.15, 33.78], [5.12, 1.4, 33.0], [1.09, 2.76, 31.21], [0.97, 0.05, 30.86], [2.38, 4.15, 43.3], [2.38, 6.9, 43.31], [3.75, 5.52, 41.04], [6.5, 5.52, 40.64], [2.38, 6.9, 38.77], [2.38, 4.16, 38.08], [3.75, 2.79, 35.91], [3.75, 5.53, 35.91], [2.38, 6.91, 33.77], [2.4, 4.15, 33.06], [3.69, 5.51, 31.2], [3.82, 2.73, 30.83]], "relaxed_positions_A": [[7.11, 5.81, 7.09], [1.6, 2.39, 7.09], [5.74, 4.11, 7.67], [2.98, 6.9, 7.78], [2.97, 1.32, 7.78], [4.08, 5.64, 8.63], [4.06, 2.6, 8.63], [7.61, 7.55, 9.31], [2.12, 0.67, 9.32], [6.39, 4.1, 9.61], [2.83, 4.11, 10.65], [5.72, 6.83, 10.77], [5.72, 1.39, 10.77], [7.27, 5.58, 11.82], [1.77, 2.64, 11.82], [4.1, 0.0, 12.03], [1.35, 0.0, 12.03], [4.52, 2.64, 12.24], [4.52, 5.58, 12.24], [2.98, 1.4, 13.3], [2.98, 6.82, 13.3], [5.57, 4.11, 13.42], [3.63, 4.11, 14.44], [4.87, 0.73, 14.77], [4.87, 7.49, 14.77], [1.32, 2.61, 15.45], [6.82, 5.61, 15.45], [5.77, 1.31, 16.29], [5.77, 6.91, 16.29], [2.9, 4.11, 16.37], [4.43, 2.39, 17.04], [4.43, 5.83, 17.04], [7.17, 5.83, 18.55], [1.68, 2.39, 18.55], [5.65, 4.11, 19.22], [3.03, 6.91, 19.3], [3.03, 1.31, 19.3], [4.07, 5.61, 20.14], [4.07, 2.61, 20.14], [7.62, 7.49, 20.82], [2.13, 0.73, 20.82], [6.38, 4.11, 21.15], [2.83, 4.11, 22.17], [5.73, 6.82, 22.29], [5.73, 1.4, 22.29], [7.27, 5.58, 23.35], [1.77, 2.64, 23.35], [4.1, 0.0, 23.56], [1.35, 0.0, 23.56], [4.48, 2.6, 23.7], [4.51, 5.57, 23.81], [2.98, 1.51, 24.83], [2.88, 6.87, 24.77], [5.44, 4.07, 25.0], [3.42, 3.68, 25.79], [4.86, 0.8, 26.49], [4.13, 6.18, 27.01], [1.18, 2.68, 27.25], [6.78, 5.78, 26.46], [5.6, 1.37, 28.13], [5.73, 6.79, 27.76], [2.72, 4.29, 27.68], [4.13, 2.57, 28.62], [5.99, 5.23, 28.83], [5.03, 6.93, 43.24], [2.28, 1.45, 43.25], [3.65, 0.07, 40.97], [0.9, 0.07, 40.58], [2.28, 1.45, 38.71], [5.02, 6.93, 38.02], [6.4, 5.56, 35.85], [3.65, 0.08, 35.85], [2.22, 1.46, 33.7], [5.04, 6.98, 32.93], [3.55, -0.02, 30.65], [6.33, 5.5, 30.83], [5.03, 1.45, 43.24], [5.02, 4.19, 43.25], [0.9, 2.81, 40.97], [3.65, 2.81, 40.58], [5.02, 4.19, 38.71], [5.02, 1.45, 38.02], [0.9, 0.08, 35.85], [0.91, 2.82, 35.85], [5.03, 4.18, 33.71], [4.99, 1.42, 32.93], [0.96, 2.73, 31.13], [0.8, 0.05, 30.69], [2.28, 4.19, 43.24], [2.28, 6.93, 43.25], [3.65, 5.55, 40.97], [6.4, 5.55, 40.58], [2.28, 6.93, 38.71], [2.28, 4.19, 38.02], [3.65, 2.82, 35.85], [3.65, 5.56, 35.85], [2.3, 6.93, 33.69], [2.29, 4.17, 33.03], [3.58, 5.51, 31.16], [3.7, 2.7, 30.73]], "largest_force_eV_per_A": 0.11}, "notes_on_the_results": {"warnings": ["The joined cell has rearranged, moving an atom of O in Bi₂TeO₅ by 1.7 Å, and another search could end elsewhere."]}, "run_times": ["structure search with the learned potential PET-MAD and D3 (100 atoms): 238 s on 16 vCPUs (Intel Xeon).", "r²SCAN+rVV10 potentials and edges of a bulk crystal in our DFT code (32 atoms): 11 s on 16 vCPUs (AMD EPYC).", "HSE06 band edges of a bulk crystal in our DFT code (32 atoms): 25 s on 60 vCPUs (AMD EPYC).", "r²SCAN+rVV10 relaxation of a slab in our DFT code, 7 runs (36 to 100 atoms): 57 to 958 s each on 16 vCPUs (AMD EPYC, Intel Xeon).", "r²SCAN+rVV10 single point of a slab in our DFT code, 7 runs (36 to 100 atoms): 30 to 540 s each on 16 vCPUs (AMD EPYC, Intel Xeon)."]}